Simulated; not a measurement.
{"formula": "NaBa3OsO6", "space_group": "R-3c", "property": "magnetic ordering temperature, exchange couplings and magnons", "method": {"name": "r²SCAN fit to collinear orders' energies, with a classical Monte Carlo", "program": "The DFT code and UppASD 6.0.2", "known_error": "On insulators in our tests, it came within a quarter of the measured ordering temperature for 8 of 17, and was mostly too high."}, "notes": ["The couplings are from the energies of collinear orders, with the relaxed crystal held. 10 runs were made, in cells of up to 44 atoms. The k-meshes have 16 to 32 points.", "The magnons are from linear spin-wave theory without anisotropy.", "The Curie–Weiss temperature is much rougher than an ordering temperature, and can have the wrong sign where couplings compete.", "A coupling's neighbours are the number of such pairs that an atom of its first site has, on average.", "With the same couplings, quantum spins S would have mean-field and Curie–Weiss temperatures (S + 1)/S times as large as these classical ones.", "The values leave out spin–orbit coupling.", "The remaining notes are on the crystal's structure and ground state.", "With spin–orbit coupling a gap in r²SCAN is usually too narrow, so it needn't be nearer the real one than the gap without.", "The magnetic orders were compared without spin–orbit coupling, which is strong on Os, and can change which is lowest.", "r²SCAN can choose the wrong magnetic order, or give one to a crystal that really has none."], "caution": "The crystal's structure or ground state is in some doubt; see the notes after the results.", "structure": {"cell": {"a": 10.168, "c": 11.9}, "sites": [["Na", "6a", 0, 0, 0.25], ["Ba", "18e", 0.355, 0, 0.25], ["Os", "6b", 0, 0, 0], ["O", "36f", 0.0171, 0.1663, 0.4014]], "relaxed_in": "r²SCAN", "starting_structure": "a guess, made by putting other elements into another crystal's structure, and relaxing or resizing it with learned potentials"}, "values": {"neel_temperature_K": 63, "mean_field_temperature_K": 88, "curie_weiss_temperature_K": -90, "model_keeps_the_order": true, "magnon_bandwidth_meV": 15, "fastest_magnon_speed_km_per_s": 11, "slowest_magnon_speed_km_per_s": 6.5, "mean_spins_with_what_they_induce_μB": {"Os": 3.0}, "chief_couplings": [{"pair": "Os–Os", "distance_Å": 5.95, "neighbours": 2, "spins": "opposed", "J_meV": -6.16}, {"pair": "Os–Os", "distance_Å": 6.2, "neighbours": 6, "spins": "opposed", "J_meV": -1.78}, {"pair": "Os–Os", "distance_Å": 7.08, "neighbours": 6, "spins": "parallel", "J_meV": -0.05}]}, "ground_state": {"method": "r²SCAN", "program": "dft", "energy_above_hull_meV_per_atom": 0, "magnetic_order": "antiferromagnetic"}, "notes_on_the_results": {"notes": ["They are fitted to E = −Σ J e·e over pairs of unit vectors, so a positive J favours parallel spins. There are 3 couplings, out to 7.1 Å, which take in those of longer bonds. The fit misses the energies by 0.08 meV per spin, where those energies span 23 meV per spin.", "All of one atom's couplings add up to: Os +22.7 meV. In such a sum each counts as positive where it favours this order. In the model, parallel spins lie 23 meV per spin above this order, with the structure held.", "In the model this order is stable against every small turn, so no spiral, canting or other order lies lower.", "The remaining notes are on the crystal's structure and ground state.", "Without a U, the gap in r²SCAN of a compound with moments on an open d shell can be several times too narrow."]}, "run_times": {"this_property": ["r²SCAN single point, 2 runs (22 atoms, 32 k-points, spin-polarised): 22 to 34 s each on 4 vCPUs (Intel Xeon).", "r²SCAN single point, 8 runs (44 atoms, 16 k-points, spin-polarised): 12 to 22 s each on 16 vCPUs (Intel Xeon), summing to 2.3 min.", "UppASD, classical Heisenberg Monte Carlo temperature scan with the model's ground state and spin waves (2 spins and 14 couplings per cell, supercells of some thousands of spins): 17 s on 16 vCPUs (Intel Xeon).", "Together these used 45 vCPU-minutes."]}}